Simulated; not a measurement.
{"formula": "FrGdSe4", "space_group": "P4/nbm", "property": "Bader charges", "method": {"name": "r²SCAN+rVV10, with Bader's analysis of the density", "program": "our DFT code", "known_error": "In our tests on over 100 crystals, our DFT code's and VASP's mean charges of an element differed by 0.01 e in the median, and by about 0.3 e at most, in perchlorates, where our DFT code's match a calculation with all the electrons."}, "notes": ["A Bader charge is not an oxidation state: in a salt it's usually smaller, and in an alloy it also counts how the atoms share the space.", "Our own script averages the atoms' charges, and gives any maximum of the density on a bond between two like atoms of a non-metal or metalloid to those atoms.", "The values leave out spin–orbit coupling.", "The remaining notes are on the crystal's structure and ground state.", "Nearly all the compounds of Fr from which the hull is built are copies of like elements' compounds, so a missing competing phase is likelier than usual.", "r²SCAN+rVV10 can choose the wrong magnetic order, or give one to a crystal that really has none."], "caution": "The crystal's structure or ground state is in some doubt; see the notes after the results.", "structure": {"origin_choice": 2, "cell": {"a": 6.307, "c": 9.097}, "sites": [["Fr", "2a", 0.25, 0.25, 0], ["Gd", "2b", 0.25, 0.25, 0.5], ["Se", "8m", 0.1155, 0.8845, 0.3111]], "relaxed_in": "r²SCAN+rVV10", "starting_structure": "a guess, made by putting other elements into another crystal's structure, with its cell estimated from like compounds, by learned potentials and a fit to DFT's volumes"}, "values": {"mean_charges_e": {"Fr": 0.8, "Gd": 1.83, "Se": -0.66}, "mean_basin_volumes_Å3": {"Fr": 42.8, "Gd": 17.1, "Se": 29.9}}, "ground_state": {"method": "r²SCAN+rVV10", "program": "our DFT code", "energy_above_hull_meV_per_atom": 0, "magnetic_order": "antiferromagnetic"}, "notes_on_the_results": {"notes": ["The remaining notes are on the crystal's structure and ground state.", "At its size, the gap in r²SCAN+rVV10 is typically 20 to 40% too narrow, by our tests, and can be under half the real one."]}, "run_times": {"this_property": ["Our DFT code, r²SCAN+rVV10 single point with Bader charges (12 atoms, 100 k-points, spin-polarised): 8.2 min on 4 vCPUs (Intel Xeon)."]}}